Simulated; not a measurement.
{"formula": "Rb5PtAs2", "space_group": "P6_3/mmc", "property": "magnetic ground state among collinear orders", "method": {"name": "r²SCAN+rVV10", "program": "dft", "known_error": "On metals with no moment on V to Ni or in an f shell in our tests, it told rightly whether a magnet has a net moment or is an antiferromagnet in 4 of 7, gave moments to 7 of 18 that have no magnetic order, and made weak magnets' moments several times too large. Its competing phases and elements may have used any of our builds. Put on one zero, their energies agreed within 0.13 meV per atom in nine of ten, but about one magnetic run in fifty ended in another state."}, "notes": ["The moments are spins alone, and a site's is that within a sphere whose radius is about 0.4 of its atom's shortest bond.", "The values with spin–orbit coupling rest on a further run, with no atom moved and the spins started along c. All the others leave it out.", "The ground state's two gaps alone don't show whether spin–orbit coupling has inverted the bands.", "r²SCAN+rVV10 can give a metal moments that are too large, or that the real one lacks, and can choose the wrong order."], "caution": "Some of these results are doubtful; see the notes after them.", "values": {"magnetic_order": "antiferromagnetic", "kind_of_order_is_decided_in_this_method": false, "net_moment_μB_per_formula_unit": 0.0, "site_moments_μB": {"Pt": [0.28, -0.28], "As": [0.12, -0.12]}, "with_spin_orbit": {"sizes_of_spin_moments_μB": {"Pt": 0.28}}, "without_it_on_the_same_k_points": {"sizes_of_spin_moments_μB": {"Pt": 0.28}}, "list_of_orders": [{"order": "the ground state's order (spins opposed in none of the Pt–Pt pairs at 5.87 Å and all at 10.38 Å)", "energy_meV_per_magnetic_atom": -1.1}, {"order": "spins opposed in none of the Pt–Pt pairs at 5.87 Å and half at 10.38 Å", "energy_meV_per_magnetic_atom": -0.1}, {"order": "parallel spins", "energy_meV_per_magnetic_atom": 0}, {"order": "spins opposed in 2/3 of the Pt–Pt pairs at 5.87 Å and 2/3 at 10.38 Å", "energy_meV_per_magnetic_atom": 38}]}, "structure": {"cell": {"a": 5.867, "c": 19.613}, "sites": [["Rb", "2c", "1/3", "2/3", 0.25], ["Rb", "4e", 0, 0, 0.1576], ["Rb", "4f", "1/3", "2/3", 0.0495], ["Pt", "2d", "1/3", "2/3", 0.75], ["As", "4f", "1/3", "2/3", 0.627]], "relaxed_in": "r²SCAN+rVV10", "starting_structure": "a guess, made by putting other elements into another crystal's structure, and relaxing or resizing it with learned potentials"}, "ground_state": {"method": "r²SCAN+rVV10", "program": "dft", "energy_above_hull_meV_per_atom": 0}, "notes_on_the_results": {"notes": ["By their coarse meshes of k-points, the list's energies can be several meV off.", "The magnetic order is undecided, since the lowest states are too close to rank with confidence. One of them has a net moment of 1.0 μB per formula unit, and the values are for another. Spins are parallel out to 10.16 Å, and opposed in all of the Pt–Pt pairs at 10.38 Å and in none at 11.73 Å. The spins form alternating (001) layers, 9.8 Å apart.", "This is the lowest state found from seven collinear starts. The list's distances and energies, per Pt, are from rougher runs with fewer k-points, on the structure relaxed from parallel spins. With the full k-points, and relaxed only where that promised a gain, this state lies 1.5 meV per Pt below parallel spins. Relaxing this order promised next to no gain, so its structure is the one to which the parallel start relaxed. The list leaves out further states, from +39 up."]}}